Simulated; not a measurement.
{"series": "Adsorption of HexSH on TiN(111)", "what_changes": "how the surface is ended", "about": "These values are gathered from the members' own records, and the series may have further members that aren't given here. A pair of members is compared in the methods that have both. The methods disagree on it if two put it in opposite orders, each by more than any stated margin, and it's otherwise too close to tell if one is within that margin. Signs are counted likewise. A percentage is null where the mean size is within the margin. Agreement between methods doesn't show that they're right.", "quantities": [{"quantity": "adsorption energy, in eV", "methods_and_checks": ["Plane-wave PAW DFT, with one adsorbate in a periodic slab's cell. A learned potential proposed the poses, r²SCAN+rVV10 relaxed the best, and the other functionals took its lowest structure, which they relaxed again on metals and left as it was elsewhere, so another form may be lower in them. Each value is for the lowest structure found in which the adsorbate stays whole, counted from the clean slab and the free adsorbate, and is negative for binding. A member that reacted in every start, or in effect in its lowest structure, is missing. Reactions weren't searched for and no barrier was calculated, so a member with no remark on a lower product may be only metastable too. Members can also differ in their cell, as each one's coverage shows, and unlike surfaces in their slab's thickness and in how fully they're ended."], "members": [{"member": "TiN(111), with a full layer of NH in the places of the next N", "note": "0.7 per nm²; hydrogen-bonded; its class is unchecked against measurements", "r²SCAN+rVV10": -0.72, "rev-vdW-DF2": -0.63, "vdW-DF2": -0.63}, {"member": "TiN(111), with a full layer of O in the places of the next N", "note": "0.7 per nm²; S bonded to the surface's Ti at 2.67 Å; its class is unchecked against measurements; its own record has a doubt", "r²SCAN+rVV10": -0.74, "rev-vdW-DF2": -0.64, "vdW-DF2": -1.24}, {"member": "TiN(111), with a full layer of O in the places of the next N, and H on one O in three", "note": "0.6 per nm²; hydrogen-bonded; its class is unchecked against measurements", "r²SCAN+rVV10": -1.0, "rev-vdW-DF2": -0.91, "vdW-DF2": -0.89}], "agreement": {"margin": 0.05, "all methods": {"on_each_member's_sign": {"agree": 3, "disagree": 0}, "on_each_pair's_order": {"agree": 1, "disagree": 1, "too_close_to_tell": 1}}, "rev-vdW-DF2 against r²SCAN+rVV10": {"on_each_member's_sign": {"agree": 3, "disagree": 0}, "on_each_pair's_order": {"agree": 2, "disagree": 0, "too_close_to_tell": 1}, "mean_difference": 0.0933, "mean_absolute_difference_as_percent_of_the_mean_size": 11.4, "mean_absolute_difference_in_changes_between_members_as_percent_of_their_mean_size": 3.6}, "vdW-DF2 against r²SCAN+rVV10": {"on_each_member's_sign": {"agree": 3, "disagree": 0}, "on_each_pair's_order": {"agree": 1, "disagree": 1, "too_close_to_tell": 1}, "mean_difference": -0.1, "mean_absolute_difference_as_percent_of_the_mean_size": 28.5, "mean_absolute_difference_in_changes_between_members_as_percent_of_their_mean_size": 217.9}}}]}